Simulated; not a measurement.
{"material": "Im-3m Li(100) on I4₁/a SrZnF₄(001)", "family": "metals on semiconductors and insulators", "design": {"substrate": "SrZnF4", "film": "Li", "fit": 1}, "method": "One abrupt interface between two stoichiometric slabs in vacuum, at 0 K, with the film strained to the substrate. Indices are on the axes of each space group's standard setting. Each crystal was relaxed beforehand in r²SCAN+rVV10 in VASP. The learned potential PET-MAD ranked its faces and endings, and with D3 chose the arrangement, and but for magnetic metals and some other magnets set the film's thinning and inner displacements and each slab's far face, which DFT holds as they are. r²SCAN+rVV10 in our DFT code (PAW, 480 eV, dipole correction) relaxed up to 6 Å on each side of the interface, and the same atoms of each slab alone, for up to three pairs of endings. The values are those of the pair with the highest work of separation less the cost of its two cuts, which is the potential's less what the bare slabs gain in DFT. Band edges are those of the unstrained bulk crystals in HSE06, plus any spin–orbit shift from r²SCAN in VASP, lined up by the atoms' potentials in each slab's middle, and followed to the interface along any field there.", "check_against_measurements": {"summary": "The barriers were compared with published measurements on 249 pairs, whatever face was measured and with a pair's two barriers related by its measured gap, and were 0.45 eV off for electrons and 0.53 for holes (root mean square), with the largest misses on wide gaps. Their differences between two substrates under one metal beat predicting none, though for electrons only narrowly without the gaps of over 5 eV, but those between two metals on one substrate didn't: they were 0.44 eV off against 0.38, though 70% of those measured at 0.2 eV or more had the right sign. The works were compared with those of 62 pairs, mostly from liquid drops on ceramics or glass and then raised by 28% (the median by which the solid metals' calculated surface energies exceed their liquids' measured surface tensions), and were 0.76 J/m² too high on average, most of all on nitrides, SiC and diamond, and their differences were worse than predicting none (1.04 against 0.54 J/m²). The dipole is unchecked. Where two metals' barriers were calculated to differ by 0.65 eV or more, the measured difference was typically a third of that, so a ranking of metals is the calculation's, and may not hold in real contacts. The 25 electron barriers that were calculated at 0.6 eV or less, with 1.5 eV or more for holes, were 0.5 eV too low on average. About a fifth of the library was added after this comparison: most of its magnets, ordered alloys and semimetals, every crystal of over 24 atoms, and those with Pr, Nd or a noble gas. Eleven electron barriers with those metals, seven of them Cr's, were then 0.77 eV off, or 0.43 without Cr on BN, which was 2.2 eV too low. Three more were stopped unfinished.", "properties": {"electron barrier": {"bar": "missed, with an error in a change of substrate of 0.63 eV, against a bar of 0.40 and 1.31 for predicting no change", "least_change_taken_as_resolved": "0.65 eV"}, "hole barrier": {"bar": "missed, with an error in a change of substrate of 0.80 eV, against a bar of 0.40 and 1.71 for predicting no change", "least_change_taken_as_resolved": "0.8 eV"}}, "failed": {"a barrier's change between two metals on one substrate": "an error of 0.44 eV, against a bar of 0.40 and 0.38 for predicting no change", "work of separation": "an error in a change of 1.04 J/m², against a bar of 0.45 and 0.54 for predicting no change"}}, "known_limit": "Against measurements of liquid metals on crystals with a gap, this method's works of separation did worse than predicting no change. They are those of ideal, clean faces, and can be many times the measured ones, above all on diamond, SiC and nitrides. Our DFT code often warns that a k-mesh, which is shifted off Γ, lacks the crystal's symmetry. For 107 bulk crystals with that warning, the HSE06 gaps were within 0.1 eV of VASP's. Its effect on the slabs is untested.", "warnings": ["Nothing tests how far the two crystals would react in time, or whether this interface could be grown. Other faces, endings or oxygen contents can give very different values."], "caution": "Some of these results are doubtful; see the notes after them.", "substrate": {"formula": "SrZnF4", "space_group": "I4_1/a", "lattice_lengths_A": [5.427, 5.427, 11.55], "face": "(001)", "cells_in_the_ending": 1, "outer_planes_before_relaxing": "F₂, SrZn at 1.0 Å, F₂ at 2.0 Å, F₂ at 2.9 Å", "on_the_relaxed_bare_face": "each element's outermost atom lies at a depth of 0.0 Å for F, 0.9 Å for Zn and 1.0 Å for Sr", "hse06_gap_eV": 7.66, "r2scan_rvv10_gap_without_spin_orbit_coupling_eV": 5.89, "spin_orbit_coupling_included": true, "bare_ionisation_energy_eV": 10.05, "bare_electron_affinity_eV": 2.39}, "film": {"formula": "Li", "space_group": "Im-3m", "lattice_lengths_A": [3.474, 3.474, 3.474], "face": "(100)", "cells_in_the_ending": 1, "outer_planes_before_relaxing": "Li, Li at 1.7 Å", "note": "The lattice lengths are the unstrained crystal's, and the bare levels the strained film's.", "bare_work_function_eV": 3.09}, "fit": "5 cells of Li(100) on 2 of SrZnF₄(001), with [012] along [110], in 58.9 Å² and 119 atoms; the film is strained by −1.2% and −1.2% in the plane and +2.4% along its normal", "values": {"electron_barrier_eV": 1.38, "hole_barrier_eV": 6.27, "work_of_separation_J_per_m2": 1.27, "shortest_distance_across_A": 1.76, "interface_dipole_eV": -0.69}, "standard_errors": {}, "definitions": {"electron_barrier_eV": "The substrate's conduction edge less the Fermi level.", "hole_barrier_eV": "The Fermi level less the substrate's valence edge.", "work_of_separation_J_per_m2": "The energy to part the interface into two relaxed slabs, with the film still strained.", "shortest_distance_across_A": "The shortest distance between an atom of the substrate and one of the film.", "interface_dipole_eV": "How far joining raises the film's levels against the substrate's, from where a common vacuum level puts them."}, "search": ["the learned potential PET-MAD, with D3's dispersion, relaxed 32 placings, and has a work of separation of 1.02 J/m² for this one", "SrZnF₄ ends, before relaxing and in one cell of its face, in F₂, SrZn at 1.0 Å, F₂ at 2.0 Å, F₂ at 2.9 Å"], "other_endings": [], "bonding": "shortest distance across 1.76 Å (Li–F, the film's atom first); contacts within 1.17 times their covalent radii and 0.7 Å of both atoms' shortest: Li–F 11.9 per nm² at 1.76–1.86 Å, Li–Zn 1.7 per nm² at 2.56 Å", "structure": {"cell_A": [[5.427, 5.427, 0.0], [-5.427, 5.427, 0.0], [0.0, 0.0, 44.8]], "symbols": "F F Sr Zn F F F F Sr Zn F F F F Sr Zn F F F F Sr Zn F F F F Sr Zn F F F F Sr Zn F F F F Sr Zn F F F F Sr Zn F F F F Sr Zn F F F F Sr Zn F F F F Sr Zn F F F F Sr Zn F F F F Sr Zn F F F F Sr Zn F F Li Li Li Li Li Li Li Li Li Li Li Li Li Li Li Li Li Li Li Li Li Li Li Li Li Li Li Li Li Li Li Li Li Li Li", "substrate_atoms": 84, "positions_from_the_learned_potential_A": [[1.06, 4.15, 6.67], [-1.06, 6.71, 6.67], [-2.71, 8.14, 7.62], [5.43, 5.43, 7.57], [4.06, 4.49, 8.57], [-4.05, 6.35, 8.57], [1.4, 3.59, 9.54], [-1.39, 7.25, 9.53], [2.71, 5.42, 10.5], [-0.0, 8.14, 10.51], [-0.9, 9.52, 11.5], [0.9, 1.33, 11.5], [-1.8, 6.77, 12.4], [1.8, 4.08, 12.4], [0.0, 0.0, 13.4], [2.71, 2.71, 13.4], [1.35, 1.8, 14.4], [-1.35, 9.05, 14.4], [-1.35, 6.34, 15.28], [1.35, 4.52, 15.28], [0.0, 2.71, 16.29], [-2.71, 5.43, 16.29], [-3.62, 6.79, 17.29], [3.62, 4.06, 17.29], [0.91, 4.06, 18.17], [-0.91, 6.79, 18.17], [2.71, 2.71, 19.18], [0.0, 0.0, 19.18], [4.06, 4.52, 20.18], [-4.06, 6.34, 20.18], [1.39, 3.64, 21.07], [-1.41, 7.28, 21.17], [2.73, 5.39, 22.01], [0.02, 8.11, 22.06], [-0.87, 9.37, 23.32], [0.98, 1.49, 23.05], [-1.62, 6.71, 24.0], [1.87, 4.11, 24.03], [0.18, 0.53, 25.07], [-2.12, 8.43, 24.68], [-3.31, 7.47, 26.11], [3.93, 4.23, 26.17], [1.06, 9.57, 6.67], [-1.06, 1.28, 6.67], [2.71, 8.14, 7.62], [-0.0, 5.43, 7.57], [-1.37, 4.49, 8.57], [1.38, 6.35, 8.57], [1.4, 9.02, 9.54], [-1.39, 1.83, 9.53], [-2.71, 5.42, 10.5], [-0.0, 2.71, 10.51], [-0.9, 4.09, 11.5], [0.9, 6.76, 11.5], [3.62, 6.77, 12.4], [-3.62, 4.08, 12.4], [0.0, 5.43, 13.4], [2.71, 8.14, 13.4], [1.35, 7.23, 14.4], [-1.35, 3.62, 14.4], [4.08, 6.34, 15.28], [-4.08, 4.52, 15.28], [0.0, 8.14, 16.29], [2.71, 5.43, 16.29], [1.8, 6.79, 17.29], [-1.8, 4.06, 17.29], [0.91, 9.49, 18.17], [-0.91, 1.37, 18.17], [2.71, 8.14, 19.18], [0.0, 5.43, 19.18], [-1.37, 4.52, 20.18], [1.37, 6.34, 20.18], [1.41, 9.05, 21.19], [-1.4, 1.76, 21.06], [-2.71, 5.45, 22.05], [-0.01, 2.71, 21.9], [-0.98, 3.96, 23.04], [1.1, 6.94, 23.19], [3.64, 6.57, 23.91], [-3.55, 4.33, 24.28], [-0.04, 5.17, 24.95], [2.54, 7.99, 24.6], [1.33, 7.06, 25.84], [-1.14, 2.97, 25.68], [-2.44, 5.95, 38.13], [0.82, 1.61, 36.24], [-2.44, 5.95, 34.51], [0.81, 1.61, 32.79], [-2.49, 5.92, 31.16], [0.66, 1.51, 29.33], [-2.68, 6.24, 27.41], [1.9, 3.78, 38.13], [-0.27, 4.87, 36.24], [1.9, 3.78, 34.51], [-0.28, 4.87, 32.79], [1.88, 3.75, 30.91], [-0.24, 4.97, 29.18], [2.28, 3.57, 27.26], [-0.27, 10.3, 38.13], [2.99, 5.95, 36.24], [-0.27, 10.29, 34.51], [2.98, 5.95, 32.79], [-0.32, 10.26, 31.1], [2.97, 6.04, 29.46], [-0.62, 9.93, 27.81], [-1.36, 2.7, 38.13], [-3.53, 3.78, 36.24], [-1.36, 2.7, 34.51], [-3.53, 3.78, 32.79], [-1.35, 2.79, 31.04], [-3.52, 3.96, 29.36], [-1.36, 2.88, 27.46], [0.82, 7.04, 38.13], [-1.36, 8.12, 36.24], [0.81, 7.04, 34.51], [-1.36, 8.12, 32.79], [0.88, 7.06, 31.11], [-1.31, 7.87, 29.61], [0.98, 7.19, 27.57]], "relaxed_positions_A": [[1.06, 4.15, 6.67], [-1.06, 6.71, 6.67], [-2.71, 8.14, 7.62], [5.43, 5.43, 7.57], [4.06, 4.49, 8.57], [-4.05, 6.35, 8.57], [1.4, 3.59, 9.54], [-1.39, 7.25, 9.53], [2.71, 5.42, 10.5], [-0.0, 8.14, 10.51], [-0.9, 9.52, 11.5], [0.9, 1.33, 11.5], [-1.8, 6.77, 12.4], [1.8, 4.08, 12.4], [0.0, 0.0, 13.4], [2.71, 2.71, 13.4], [1.35, 1.8, 14.4], [-1.35, 9.05, 14.4], [-1.35, 6.34, 15.28], [1.35, 4.52, 15.28], [0.0, 2.71, 16.29], [-2.71, 5.43, 16.29], [-3.62, 6.79, 17.29], [3.62, 4.06, 17.29], [0.91, 4.06, 18.17], [-0.91, 6.79, 18.17], [2.71, 2.71, 19.18], [0.0, 0.0, 19.18], [4.06, 4.52, 20.18], [-4.06, 6.34, 20.18], [1.38, 3.66, 21.06], [-1.33, 7.18, 21.02], [2.84, 5.46, 22.05], [0.06, 7.97, 22.03], [-0.75, 9.41, 23.09], [1.37, 1.74, 23.03], [-1.44, 6.91, 23.79], [2.14, 4.33, 24.19], [0.36, 0.99, 25.04], [-1.82, 8.58, 24.65], [-2.95, 7.64, 26.07], [4.54, 4.4, 25.83], [1.06, 9.57, 6.67], [-1.06, 1.28, 6.67], [2.71, 8.14, 7.62], [-0.0, 5.43, 7.57], [-1.37, 4.49, 8.57], [1.38, 6.35, 8.57], [1.4, 9.02, 9.54], [-1.39, 1.83, 9.53], [-2.71, 5.42, 10.5], [-0.0, 2.71, 10.51], [-0.9, 4.09, 11.5], [0.9, 6.76, 11.5], [3.62, 6.77, 12.4], [-3.62, 4.08, 12.4], [0.0, 5.43, 13.4], [2.71, 8.14, 13.4], [1.35, 7.23, 14.4], [-1.35, 3.62, 14.4], [4.08, 6.34, 15.28], [-4.08, 4.52, 15.28], [0.0, 8.14, 16.29], [2.71, 5.43, 16.29], [1.8, 6.79, 17.29], [-1.8, 4.06, 17.29], [0.91, 9.49, 18.17], [-0.91, 1.37, 18.17], [2.71, 8.14, 19.18], [0.0, 5.43, 19.18], [-1.37, 4.52, 20.18], [1.37, 6.34, 20.18], [1.43, 9.0, 21.17], [-1.25, 1.73, 20.83], [-2.69, 5.42, 22.1], [-0.02, 2.63, 21.97], [-0.77, 4.18, 22.89], [1.09, 6.77, 23.11], [4.2, 6.93, 23.43], [-3.29, 4.81, 24.65], [0.04, 5.29, 24.77], [2.1, 9.42, 26.54], [-0.39, 6.75, 26.58], [-0.0, 3.21, 26.23], [-2.42, 5.92, 38.45], [0.84, 1.58, 36.56], [-2.42, 5.92, 34.83], [0.83, 1.58, 33.11], [-2.43, 5.83, 31.44], [0.86, 1.46, 29.56], [-2.05, 6.53, 27.23], [1.92, 3.75, 38.45], [-0.25, 4.84, 36.56], [1.92, 3.75, 34.83], [-0.25, 4.83, 33.11], [1.85, 3.77, 31.41], [-0.2, 4.93, 29.63], [1.58, 3.34, 27.19], [-0.25, 10.26, 38.45], [3.01, 5.92, 36.56], [-0.25, 10.26, 34.83], [3.0, 5.92, 33.11], [-0.21, 10.21, 31.33], [3.03, 5.84, 29.48], [-0.62, 9.84, 27.58], [-1.33, 2.66, 38.45], [-3.5, 3.75, 36.56], [-1.34, 2.66, 34.83], [-3.51, 3.75, 33.11], [-1.38, 2.68, 31.27], [-3.4, 4.06, 29.1], [-1.19, 2.86, 27.56], [0.84, 7.01, 38.45], [-1.33, 8.09, 36.56], [0.83, 7.0, 34.83], [-1.34, 8.09, 33.11], [0.93, 7.16, 31.27], [-1.5, 8.05, 29.83], [0.93, 7.16, 27.67]], "largest_force_eV_per_A": 0.039}, "notes_on_the_results": {"warnings": ["The joined cell has rearranged, moving an atom of Zn in SrZnF₄ by 2.1 Å, and another search could end elsewhere.", "The crystals have begun to react or mix, and the values include that. These atoms have lost at least half of their shortest bonds to their own crystal, and are bonded to the other: 1 Zn of SrZnF₄ (from F to Li) and 2 F of SrZnF₄ (from Zn to Li)."]}, "run_times": ["structure search with the learned potential PET-MAD and D3 (119 atoms): 334 s on 16 vCPUs (AMD EPYC).", "r²SCAN+rVV10 potentials and edges of a bulk crystal in our DFT code (12 atoms): 11 s on 16 vCPUs (Intel Xeon).", "HSE06 band edges of a bulk crystal in our DFT code (12 atoms): 19 s on 16 vCPUs (AMD EPYC).", "r²SCAN+rVV10 relaxation of a slab in our DFT code, 2 runs (84 to 119 atoms): 99 to 1,384 s each on 16 vCPUs (Intel Xeon).", "r²SCAN+rVV10 single point of a slab in our DFT code, 2 runs (84 to 119 atoms): 119 to 130 s each on 16 vCPUs (Intel Xeon).", "r²SCAN+rVV10 relaxation of a slab in our DFT code (35 atoms): 55 s on 16 vCPUs (Intel Xeon).", "r²SCAN+rVV10 single point of a slab in our DFT code (35 atoms): 54 s on 16 vCPUs (Intel Xeon)."]}